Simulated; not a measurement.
{"formula": "Ca5Rh2Sn", "space_group": "I4/mcm", "property": "plasma frequency and Fermi velocity", "method": {"name": "r²SCAN", "program": "The DFT code and BoltzTraP2 26.3.1", "known_error": "In our tests on 28 metals, its plasma frequencies missed the measured ones by 13% in the median and were mostly too high, most of all in the magnets Fe and FeSn, at 1.7 and 2.6 times the measured."}, "notes": ["BoltzTraP2 interpolated the bands from 851 irreducible k-points. The sums over the Fermi surface are at 300 K, without spin–orbit coupling. The plasma frequency is Drude's, unscreened. All electrons are taken to have one mean free path λ, which isn't calculated. Correlations that make electrons heavier are left out."], "values": {"plasma_frequency_eV": 1.51, "rms_fermi_velocity_1e5_m_per_s": 2.49, "resistivity_times_mean_free_path_1e-16_ohm_m2": 61.4, "lowest_plasma_frequency_eV": 0.96, "highest_plasma_frequency_eV": 1.72, "resistivity_times_mean_free_path_along_best_axis_1e-16_ohm_m2": 47.0, "resistivity_times_mean_free_path_along_worst_axis_1e-16_ohm_m2": 157}, "structure": {"cell": {"a": 7.705, "c": 14.638}, "sites": [["Ca", "4c", 0, 0, 0], ["Ca", "16l", 0.1749, 0.6749, 0.1307], ["Rh", "8h", 0.3797, 0.8797, 0], ["Sn", "4a", 0, 0, 0.25]], "relaxed_in": "r²SCAN", "starting_structure": "a guess, made by putting other elements into another crystal's structure, and relaxing or resizing it with learned potentials"}, "ground_state": {"method": "r²SCAN", "program": "dft", "energy_above_hull_meV_per_atom": 0, "magnetic_order": "none"}, "notes_on_the_results": {"notes": ["The plasma frequency is 1.72 eV in the ab plane and 0.96 along c, with a root mean square of 1.51. On their own k-mesh, these sums have 0.38 states per eV and atom at the Fermi level.", "The resistivity times λ is 47.0 × 10⁻¹⁶ Ω m² in the ab plane and 157 along c, with a harmonic mean of 61.4."]}, "run_times": {"this_property": ["r²SCAN single point with band energies, 9 runs (16 atoms, 5×5×5 k-mesh): from 12 s (bands at 27 k-points) to 57 s (bands at 851 k-points) on 16 vCPUs (AMD EPYC), summing to 4.4 min.", "BoltzTraP2, band interpolation and Boltzmann transport, 5 runs (16 atoms, 5 bands): from 2 s (27 irreducible k-points) to 6 s (851 irreducible k-points) on 4 vCPUs (Intel Xeon), summing to 16 s.", "Together these used 71 vCPU-minutes."]}}